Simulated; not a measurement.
{"series": "Paramagnetic pairs with Ga on a site of Al in α-Al₂O₃, at the charge +1", "what_changes": "its partner (a small v is a vacancy)", "about": "These values are gathered from the members' own records, and the series may have further members that aren't given here. A pair of members is compared in the methods that have both. The methods disagree on it if two put it in opposite orders, each by more than any stated margin, and it's otherwise too close to tell if one is within that margin. Signs are counted likewise. A percentage is null where the mean size is within the margin. Agreement between methods doesn't show that they're right.", "quantities": [{"quantity": "the principal hyperfine coupling of ²⁷Al, for the shell and along the axis where it's largest in HSE06, in MHz", "methods_and_checks": ["These are calculated by DFT in VASP, in HSE06, a dielectric-dependent PBE0, r²SCAN and PBEsol, all at HSE06's static structure, with no spin–orbit coupling. Even in the hybrids, a small isotropic part can be off by tens of per cent or more for that reason, as each record's tests on radicals show. Each cell has one k-point. For the same spin density a coupling goes as 1/S. Against measured couplings, HSE06's median error in size was 7% for nuclei other than transition-metal guests' own, which passed our check, and 39% for those, which missed it: d³ and d⁵ ions were too small, and the d⁷ and d⁸ ions of Co, Ni and Cu too large."], "members": [{"member": "C_O, S = 1/2", "note": "never the lowest charge", "HSE06": -33.5, "DD-PBE0": -35.0, "r²SCAN": -36.9, "PBEsol": -28.3}, {"member": "Ga_Al, S = 1/2", "HSE06": -27.0, "DD-PBE0": -28.9, "r²SCAN": -21.6, "PBEsol": -16.3}, {"member": "La_Al, S = 1/2", "HSE06": -15.2, "DD-PBE0": -15.8, "r²SCAN": -13.7, "PBEsol": -9.87}, {"member": "Mg_Al, S = 1", "HSE06": -12.2, "DD-PBE0": -13.0, "r²SCAN": -10.1, "PBEsol": -7.69}, {"member": "O_i, S = 1/2", "HSE06": -19.2, "DD-PBE0": -20.4, "r²SCAN": -17.5, "PBEsol": -12.9}, {"member": "Y_Al, S = 1/2", "HSE06": -21.5, "DD-PBE0": -22.8, "r²SCAN": -18.1, "PBEsol": -14.0}, {"member": "Zn_Al, S = 1", "HSE06": -12.3, "DD-PBE0": -13.2, "r²SCAN": -9.81, "PBEsol": -7.81}, {"member": "v_O, S = 1/2", "note": "never the lowest charge", "HSE06": 86.1, "DD-PBE0": 83.0, "r²SCAN": 89.1, "PBEsol": 97.5}], "agreement": {"margin": 1.0, "all methods": {"on_each_member's_sign": {"agree": 8, "disagree": 0}, "on_each_pair's_order": {"agree": 26, "disagree": 0, "too_close_to_tell": 2}}, "DD-PBE0 against HSE06": {"on_each_member's_sign": {"agree": 8, "disagree": 0}, "on_each_pair's_order": {"agree": 27, "disagree": 0, "too_close_to_tell": 1}, "mean_difference": -1.41, "mean_absolute_difference_as_percent_of_the_mean_size": 5.0, "mean_absolute_difference_in_changes_between_members_as_percent_of_their_mean_size": 2.6}, "r²SCAN against HSE06": {"on_each_member's_sign": {"agree": 8, "disagree": 0}, "on_each_pair's_order": {"agree": 26, "disagree": 0, "too_close_to_tell": 2}, "mean_difference": 2.02, "mean_absolute_difference_as_percent_of_the_mean_size": 10.1, "mean_absolute_difference_in_changes_between_members_as_percent_of_their_mean_size": 8.0}, "PBEsol against HSE06": {"on_each_member's_sign": {"agree": 8, "disagree": 0}, "on_each_pair's_order": {"agree": 27, "disagree": 0, "too_close_to_tell": 1}, "mean_difference": 6.93, "mean_absolute_difference_as_percent_of_the_mean_size": 24.4, "mean_absolute_difference_in_changes_between_members_as_percent_of_their_mean_size": 9.2}}}, {"quantity": "the principal hyperfine coupling of ¹⁷O, for the shell and along the axis where it's largest in HSE06, in MHz", "methods_and_checks": ["These are calculated by DFT in VASP, in HSE06, a dielectric-dependent PBE0, r²SCAN and PBEsol, all at HSE06's static structure, with no spin–orbit coupling. Even in the hybrids, a small isotropic part can be off by tens of per cent or more for that reason, as each record's tests on radicals show. Each cell has one k-point. For the same spin density a coupling goes as 1/S. Against measured couplings, HSE06's median error in size was 7% for nuclei other than transition-metal guests' own, which passed our check, and 39% for those, which missed it: d³ and d⁵ ions were too small, and the d⁷ and d⁸ ions of Co, Ni and Cu too large."], "members": [{"member": "C_O, S = 1/2", "note": "never the lowest charge", "HSE06": -47.3, "DD-PBE0": -48.2, "r²SCAN": -51.4, "PBEsol": -43.3}, {"member": "Ga_Al, S = 1/2", "HSE06": -253.0, "DD-PBE0": -276.0, "r²SCAN": -249.0, "PBEsol": -161.0}, {"member": "La_Al, S = 1/2", "HSE06": -245.0, "DD-PBE0": -263.0, "r²SCAN": -242.0, "PBEsol": -168.0}, {"member": "Mg_Al, S = 1", "HSE06": -139.0, "DD-PBE0": -150.0, "r²SCAN": -134.0, "PBEsol": -85.3}, {"member": "O_i, S = 1/2", "HSE06": -238.0, "DD-PBE0": -255.0, "r²SCAN": -244.0, "PBEsol": -178.0}, {"member": "Y_Al, S = 1/2", "HSE06": -264.0, "DD-PBE0": -285.0, "r²SCAN": -267.0, "PBEsol": -176.0}, {"member": "Zn_Al, S = 1", "HSE06": -116.0, "DD-PBE0": -130.0, "r²SCAN": -106.0, "PBEsol": -71.2}, {"member": "v_O, S = 1/2", "note": "never the lowest charge", "HSE06": -52.1, "DD-PBE0": -53.0, "r²SCAN": -54.9, "PBEsol": -49.3}], "agreement": {"margin": 1.0, "all methods": {"on_each_member's_sign": {"agree": 8, "disagree": 0}, "on_each_pair's_order": {"agree": 24, "disagree": 4}}, "DD-PBE0 against HSE06": {"on_each_member's_sign": {"agree": 8, "disagree": 0}, "on_each_pair's_order": {"agree": 28, "disagree": 0}, "mean_difference": -13.2, "mean_absolute_difference_as_percent_of_the_mean_size": 7.8, "mean_absolute_difference_in_changes_between_members_as_percent_of_their_mean_size": 9.3}, "r²SCAN against HSE06": {"on_each_member's_sign": {"agree": 8, "disagree": 0}, "on_each_pair's_order": {"agree": 27, "disagree": 1}, "mean_difference": 0.763, "mean_absolute_difference_as_percent_of_the_mean_size": 2.8, "mean_absolute_difference_in_changes_between_members_as_percent_of_their_mean_size": 6.1}, "PBEsol against HSE06": {"on_each_member's_sign": {"agree": 8, "disagree": 0}, "on_each_pair's_order": {"agree": 24, "disagree": 4}, "mean_difference": 52.8, "mean_absolute_difference_as_percent_of_the_mean_size": 31.2, "mean_absolute_difference_in_changes_between_members_as_percent_of_their_mean_size": 38.1}}}]}